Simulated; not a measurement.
{"property": "local vibrational modes of a defect", "host": "monoclinic ZrO₂", "formula": "ZrO2", "defect": "C on a site of O paired with Ti on a site of Zr", "symbol": "C_O–Ti_Zr", "charge": "-2", "space_group_of_the_host": "P2_1/c", "series": ["Local modes of C on a site of O paired with another defect, in monoclinic ZrO₂", "Local modes of C_O–Ti_Zr in monoclinic ZrO₂, by charge", "Local modes of C_O–Ti_Zr(-2) across hosts"], "method": "Every value is calculated by DFT, and not measured, in the plane-wave PAW program VASP 6.6.1, and is in the meta-GGA r²SCAN unless it's under another method's name. The cell has 72 sites, on the lattice of r²SCAN in our DFT code, with one mean-value k-point, a cutoff of 500 eV and the PAW files C_GW_new, O_GW_new, Ti_sv_GW and Zr_sv_GW. Its charge has a uniform background, and its forces no correction for that. Each run began with a rough one in PBEsol, from neutral atoms, whose mismatch in charge can set off a BRMIX warning there. The form and spin that it starts from were the lowest at this charge in HSE06, in a search of many sites, shapes and spins in our DFT code, on an earlier build, in which this charge is stable for some Fermi levels. That leaves out states whose carrier spreads into the host's bands. Such a search misses a lower form in about 4% of cases. r²SCAN relaxed that start, and moved the light atom (C#1) by ±0.02 Å along three axes. The other force constants began as the perfect supercell's in r²SCAN, with guessed springs for new bonds. Those that a local mode needs were then calculated, by further moves along it, until at least 95% of it lay along calculated moves. That analysis is by our own code. To compare methods, the screened hybrid HSE06 and the GGAs PBEsol and RPBE were each set to relax the defect in that cell, and to move it there along the highest of those modes, up to three (only the highest of a degenerate set), allowing for a small change in their shape. All keep that one lattice. Each method's own would change its values. There is no dispersion term, spin–orbit coupling, temperature or zero-point expansion of the lattice.", "lab_check": "For modes of heavier atoms, r²SCAN passed a check against 45 measured lines in semiconductors, with none in an oxide. It found no mode for one. Its harmonic values of the rest were 2.0% off on average and 9% at worst, and its changes between defects in one host were 8% off, with the right sign in 269 of the 270 that were over 3%. HSE06 was about 2% off, and PBEsol and RPBE 3 to 4% too low. Over both H and heavier atoms, 45 isotope shifts were 4.6% off. Most of the measured lines were read in abstracts, reviews and tables, and no mode in a gap of the host's bands was among them.", "known_error": "In 95 defects in oxides, nitrides and other crystals with wide gaps, a cell of about twice this size changed local modes by 0.5% on average and 2.6% at most, but for one that relaxed otherwise. A 2×2×2 k-mesh changed those of about 120 defects by 0.2% on average and 3% at most. Harder PAW files at 950 eV changed 115 defects' modes by 0.5% on average and 7% at most. Moving every atom changed three defects' by at most 0.2%. A mode near a band's edge can count as local in one cell and not in another, and one can be missed if it's weakly localised, above all in a gap, or if it lies mostly on a displaced neighbour. Under 1,000 cm⁻¹ HSE06's values, which come from its forces, are now and then rough. ", "definitions": "A local mode here lies outside the perfect crystal's phonon bands (over 1% above their top, or in a gap and 2.5% clear of them), and has at least 30% of its kinetic energy on the light atoms and their neighbours. The defect's other atoms may have modes of their own, which are given apart, and only where they were calculated and lie over 2% above the bands. The point group is that of the atoms within about 3 Å of the defect, to 0.05 Å. Modes that it makes degenerate are given as one, at their mean, since the cell's shape and its k-points can split them, and can lower the point group too. Wavenumbers are harmonic unless they're called anharmonic, and are for each element's commonest isotope. Whether a mode shows in infrared absorption or Raman scattering isn't calculated. A light atom's force constants and own wavenumbers are with every other atom held, along its three principal axes, and aren't lines of a spectrum. Its quartiles are those of the wavenumbers among which its kinetic energy along that axis is shared once all atoms move. Inside the host's bands these are rough, since they rest mostly on the perfect crystal's force constants, and are no sharp lines. A small v is a vacancy.", "notes": ["In the search r²SCAN preferred a somewhat different structure, so in r²SCAN this one may be metastable."], "structure_in_r²SCAN": {"shape": "One C lies on a 4-fold site of O, with 1 Ti at 1.89 Å, 3 Zr at 2.17 to 2.22 Å and 5 O at 2.66 to 2.77 Å. One Ti lies 0.31 Å from a 7-fold site of Zr, with 1 C at 1.89 Å and 6 O at 1.97 to 2.61 Å. Those two atoms are 1.89 Å apart.", "point_group": "C1", "atoms_Å": {"C#1": "0.000 0.000 0.000", "Ti#2": "0.949 -1.300 -0.984", "Zr#3": "0.556 1.514 1.446", "Zr#4": "-1.618 -1.059 1.012", "Zr#5": "-1.155 1.032 -1.587", "O#6": "0.393 -0.115 -2.632", "O#7": "-2.485 -0.396 -0.876", "O#8": "-0.584 2.632 -0.196"}, "largest_force_left_eV/Å": 0.003}, "electrons_in_r²SCAN": {"net_spin_μB": 0, "least_gap_within_one_spin_at_the_k_point_eV": 3.0, "energies_of_other_net_spins_above_it_unrelaxed_eV": {"2 μB": 2.58}}, "top_of_the_host's_phonon_bands_in_r²SCAN": "806 cm⁻¹, from the force constants of a perfect cell of 144 sites. Those lack the long-range field of the longest longitudinal optical waves, which may lie higher, or in a gap. Without that field a gap among the optical bands can also close, and a mode in it then isn't listed.", "local_modes": [{"r²SCAN_wavenumber_cm⁻¹": 865, "degeneracy": 1, "lies": "7% above the host's phonon bands", "motion": "It mainly stretches Ti#2–C#1.", "shares_of_its_kinetic_energy": {"C#1": 0.79, "Ti#2": 0.05}, "moves_for_a_longest_of_1": {"C#1": "-0.30 0.71 0.64", "Ti#2": "0.05 -0.09 -0.07", "O#6": "-0.02 0.05 -0.09", "O#8": "0.02 -0.08 0.04"}, "changes_of_bonds_with_those_moves": {"C#1–Ti#2": 1.1, "C#1–Zr#3": -0.87, "C#1–Zr#4": -0.18, "C#1–O#6": 0.79, "C#1–O#8": -0.8}, "isotopes_in_r²SCAN": [{"change": "¹³C in place of ¹²C at C#1", "wavenumber_cm⁻¹": 839, "shift_cm⁻¹": -26.4}, {"change": "⁴⁶Ti in place of ⁴⁸Ti at Ti#2", "wavenumber_cm⁻¹": 866, "shift_cm⁻¹": 1.0}], "by_method_cm⁻¹": {"r²SCAN": 865, "HSE06": 896, "PBEsol": 839, "RPBE": 847}, "methods'_range_as_%_of_their_mean": 6.5}], "light_atoms_in_r²SCAN": [{"atom": "C#1", "neighbours_Å": {"Ti#2": 1.886, "Zr#3": 2.166, "Zr#4": 2.183, "Zr#5": 2.218, "O#6": 2.663, "O#7": 2.664, "O#8": 2.704}, "principal_axes": [{"axis": "-0.28 0.72 0.64", "force_constant_eV/Å²": 28.3, "own_wavenumber_cm⁻¹": 801, "quartiles_cm⁻¹": [860, 860, 860]}, {"axis": "-0.51 -0.68 0.54", "force_constant_eV/Å²": 17.1, "own_wavenumber_cm⁻¹": 622, "quartiles_cm⁻¹": [580, 660, 710]}, {"axis": "0.82 -0.18 0.55", "force_constant_eV/Å²": 15.9, "own_wavenumber_cm⁻¹": 600, "quartiles_cm⁻¹": [520, 590, 710]}]}], "bonds_by_method_Å": {"C#1–Ti#2": {"r²SCAN": 1.886, "HSE06": 1.859, "PBEsol": 1.891, "RPBE": 1.896}}, "host_crystal": {"primitive_cell_Å": ["5.1534 0.0000 -0.0098", "0.0000 5.2249 0.0000", "-0.8617 0.0000 5.2606"], "supercell_matrices": {"72 sites": [[-1, 1, 1], [-1, -1, 1], [1, 0, 2]]}}, "run_times": ["r²SCAN relaxation, force constants and local modes, in VASP, in the small cell (72 atoms): 2,077 s on 16 vCPUs (Intel Xeon).", "HSE06 relaxation and displacements, in VASP, in the small cell (72 atoms): 2,950 s on 32 vCPUs (Intel Xeon).", "PBEsol relaxation and displacements, in VASP, in the small cell (72 atoms): 263 s on 16 vCPUs (AMD EPYC).", "RPBE relaxation and displacements, in VASP, in the small cell (72 atoms): 456 s on 16 vCPUs (Intel Xeon).", "r²SCAN single point at another spin, in VASP, in the small cell (72 atoms): 296 s on 16 vCPUs (Intel Xeon)."]}